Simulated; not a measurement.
{"series": "Wet etching by HO₂⁻, keeping its O–O bond, with 3 further water molecules: Si(NH₂)–NHSiH₃, with NH₂ or NHSiH₃ on the centre", "what_changes": "the number of NHSiH₃ groups on the centre", "about": "These values are gathered from the members' own records, and the series may have further members that aren't given here. A pair of members is compared in the methods that have both. The methods disagree on it if two put it in opposite orders, each by more than any stated margin, and it's otherwise too close to tell if one is within that margin. Signs are counted likewise. A percentage is null where the mean size is within the margin. Agreement between methods doesn't show that they're right.", "quantities": [{"quantity": "the free-energy barrier at 25 °C, in kJ/mol, as the largest rise from the separate reactants, their complex or an intermediate", "methods_and_checks": ["Each cluster is a free molecule, whose name gives the bond that breaks after a dash, or as atoms 1 and 2 of its SMILES, and one step's rate isn't a film's etch rate. The functionals' values are def2-TZVPD single points by PySCF 2.15.1, in SMD water unless another continuum is named, on B3LYP-D4's structures, which a learned potential proposed, and with B3LYP-D4's vibrations. Any CCSD(T) is Psi4 1.11's DLPNO, with MP2's correction to the basis limit and ωB97M-V's solvation. The separate reactants are the cluster alone, and the etchant with its waters, each at 1 mol/L but for water, which is pure. Every method's barrier is along the path whose top is the lowest found by ωB97M-V, though it may start from a minimum beside that path, and every method's highest free energy is on that same path, which needn't be the lowest by the other methods. These calculations missed their check against measurements. ωB97M-V's barriers are 13 kJ/mol (17%) off on average for molecules in water, and order 49 of 53 clearly different pairs rightly, but its differences are about as far off as the measured ones are large. Against films' etch rates it's 27 kJ/mol (30%) off for Si, Ge and their compounds, and 44 (54%) too low for metals' oxides. It orders only 24 of 35 clear pairs of films rightly, and wrongly makes nitride faster than silica in dilute HF, and Ge slower than Si in H₂O₂."], "members": [{"member": "Si(NH₂)₃–NHSiH₃", "note": "Associative.", "ωB97M-V": 76.1, "PBE0-D3(BJ)": 68.5, "r²SCAN-D4": 59.8, "LC-ωPBE-D3(BJ)": 76.0, "ωB97M-V in C-PCM": 81.2}, {"member": "Si(NHSiH₃)(NH₂)₂–NHSiH₃", "note": "Associative.", "ωB97M-V": 70.5, "PBE0-D3(BJ)": 63.2, "r²SCAN-D4": 52.4, "LC-ωPBE-D3(BJ)": 72.3, "ωB97M-V in C-PCM": 69.1}, {"member": "Si(NHSiH₃)₂(NH₂)–NHSiH₃", "note": "Associative.", "ωB97M-V": 66.7, "PBE0-D3(BJ)": 66.0, "r²SCAN-D4": 55.7, "LC-ωPBE-D3(BJ)": 73.1, "ωB97M-V in C-PCM": 69.9}], "agreement": {"margin": 4.0, "all methods": {"on_each_member's_sign": {"agree": 3, "disagree": 0}, "on_each_pair's_order": {"agree": 0, "disagree": 0, "too_close_to_tell": 3}}, "PBE0-D3(BJ) against ωB97M-V": {"on_each_member's_sign": {"agree": 3, "disagree": 0}, "on_each_pair's_order": {"agree": 1, "disagree": 0, "too_close_to_tell": 2}, "mean_difference": -5.2, "mean_absolute_difference_as_percent_of_the_mean_size": 7.3, "mean_absolute_difference_in_changes_between_members_as_percent_of_their_mean_size": 73.4}, "r²SCAN-D4 against ωB97M-V": {"on_each_member's_sign": {"agree": 3, "disagree": 0}, "on_each_pair's_order": {"agree": 2, "disagree": 0, "too_close_to_tell": 1}, "mean_difference": -15.1, "mean_absolute_difference_as_percent_of_the_mean_size": 21.3, "mean_absolute_difference_in_changes_between_members_as_percent_of_their_mean_size": 75.5}, "LC-ωPBE-D3(BJ) against ωB97M-V": {"on_each_member's_sign": {"agree": 3, "disagree": 0}, "on_each_pair's_order": {"agree": 0, "disagree": 0, "too_close_to_tell": 3}, "mean_difference": 2.7, "mean_absolute_difference_as_percent_of_the_mean_size": 3.9, "mean_absolute_difference_in_changes_between_members_as_percent_of_their_mean_size": 69.1}, "ωB97M-V in C-PCM against ωB97M-V": {"on_each_member's_sign": {"agree": 3, "disagree": 0}, "on_each_pair's_order": {"agree": 2, "disagree": 0, "too_close_to_tell": 1}, "mean_difference": 2.3, "mean_absolute_difference_as_percent_of_the_mean_size": 4.5, "mean_absolute_difference_in_changes_between_members_as_percent_of_their_mean_size": 69.1}}}, {"quantity": "the path's highest free energy above the separate reactants at 25 °C, in kJ/mol", "methods_and_checks": ["Each cluster is a free molecule, whose name gives the bond that breaks after a dash, or as atoms 1 and 2 of its SMILES, and one step's rate isn't a film's etch rate. The functionals' values are def2-TZVPD single points by PySCF 2.15.1, in SMD water unless another continuum is named, on B3LYP-D4's structures, which a learned potential proposed, and with B3LYP-D4's vibrations. Any CCSD(T) is Psi4 1.11's DLPNO, with MP2's correction to the basis limit and ωB97M-V's solvation. The separate reactants are the cluster alone, and the etchant with its waters, each at 1 mol/L but for water, which is pure. Every method's barrier is along the path whose top is the lowest found by ωB97M-V, though it may start from a minimum beside that path, and every method's highest free energy is on that same path, which needn't be the lowest by the other methods. These calculations missed their check against measurements. ωB97M-V's barriers are 13 kJ/mol (17%) off on average for molecules in water, and order 49 of 53 clearly different pairs rightly, but its differences are about as far off as the measured ones are large. Against films' etch rates it's 27 kJ/mol (30%) off for Si, Ge and their compounds, and 44 (54%) too low for metals' oxides. It orders only 24 of 35 clear pairs of films rightly, and wrongly makes nitride faster than silica in dilute HF, and Ge slower than Si in H₂O₂."], "members": [{"member": "Si(NH₂)₃–NHSiH₃", "ωB97M-V": 76.1, "PBE0-D3(BJ)": 68.5, "r²SCAN-D4": 59.8, "LC-ωPBE-D3(BJ)": 76.0, "ωB97M-V in C-PCM": 81.2}, {"member": "Si(NHSiH₃)(NH₂)₂–NHSiH₃", "ωB97M-V": 70.5, "PBE0-D3(BJ)": 63.2, "r²SCAN-D4": 52.4, "LC-ωPBE-D3(BJ)": 72.3, "ωB97M-V in C-PCM": 69.1}, {"member": "Si(NHSiH₃)₂(NH₂)–NHSiH₃", "ωB97M-V": 66.7, "PBE0-D3(BJ)": 66.0, "r²SCAN-D4": 55.7, "LC-ωPBE-D3(BJ)": 73.1, "ωB97M-V in C-PCM": 69.9}], "agreement": {"margin": 4.0, "all methods": {"on_each_member's_sign": {"agree": 3, "disagree": 0}, "on_each_pair's_order": {"agree": 0, "disagree": 0, "too_close_to_tell": 3}}, "PBE0-D3(BJ) against ωB97M-V": {"on_each_member's_sign": {"agree": 3, "disagree": 0}, "on_each_pair's_order": {"agree": 1, "disagree": 0, "too_close_to_tell": 2}, "mean_difference": -5.2, "mean_absolute_difference_as_percent_of_the_mean_size": 7.3, "mean_absolute_difference_in_changes_between_members_as_percent_of_their_mean_size": 73.4}, "r²SCAN-D4 against ωB97M-V": {"on_each_member's_sign": {"agree": 3, "disagree": 0}, "on_each_pair's_order": {"agree": 2, "disagree": 0, "too_close_to_tell": 1}, "mean_difference": -15.1, "mean_absolute_difference_as_percent_of_the_mean_size": 21.3, "mean_absolute_difference_in_changes_between_members_as_percent_of_their_mean_size": 75.5}, "LC-ωPBE-D3(BJ) against ωB97M-V": {"on_each_member's_sign": {"agree": 3, "disagree": 0}, "on_each_pair's_order": {"agree": 0, "disagree": 0, "too_close_to_tell": 3}, "mean_difference": 2.7, "mean_absolute_difference_as_percent_of_the_mean_size": 3.9, "mean_absolute_difference_in_changes_between_members_as_percent_of_their_mean_size": 69.1}, "ωB97M-V in C-PCM against ωB97M-V": {"on_each_member's_sign": {"agree": 3, "disagree": 0}, "on_each_pair's_order": {"agree": 2, "disagree": 0, "too_close_to_tell": 1}, "mean_difference": 2.3, "mean_absolute_difference_as_percent_of_the_mean_size": 4.5, "mean_absolute_difference_in_changes_between_members_as_percent_of_their_mean_size": 69.1}}}]}